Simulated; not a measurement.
{"series": "On SnF₄(001), one Sn atom takes one THF after another", "what_changes": "their number", "about": "These values are gathered from the members' own records, and the series may have further members that aren't given here. A pair of members is compared in the methods that have both. The methods disagree on it if two put it in opposite orders, each by more than any stated margin, and it's otherwise too close to tell if one is within that margin. Signs are counted likewise. A percentage is null where the mean size is within the margin. Agreement between methods doesn't show that they're right.", "quantities": [{"quantity": "the energy to take up the last ligand, in eV", "methods_and_checks": ["A model of a step in thermal atomic layer etching. Materials and reagents are varied systematically, so this pair needn't be a known or workable etch. Each value is the energy of its equation's right side less the left, so a large positive one is a very unfavourable step. What isn't in square brackets is a gas. Each gas is the one written molecule, though some would condense or form dimers, as those of Al and Ga do strongly. Plane-wave PAW DFT, with no zero-point terms. Learned potentials proposed the structures, r²SCAN+rVV10 converged them, and any other method is a single point on those. RPBE has no dispersion term, so can put a state that dispersion binds, as it does a large adsorbed molecule, far too high. This sort of step hasn't been checked against measurements on surfaces. With two or more ligands on the atom, one search alone can miss a far lower form. "], "members": [{"member": "1", "note": "[surface] + THF → [Sn with 1 THF]. THF is tetrahydrofuran.", "r²SCAN+rVV10": -1.45, "HSE06-D3(BJ)": -1.17, "rev-vdW-DF2": -1.48, "RPBE": -0.77, "ωB97M-V": -1.44}, {"member": "2", "note": "[Sn with 1 THF] + THF → [Sn with 2 THF]. THF is tetrahydrofuran. By a learned potential, the surface with 2 THF on its Sn atom is metastable by about 0.6 eV.", "r²SCAN+rVV10": -0.45, "HSE06-D3(BJ)": -0.17, "rev-vdW-DF2": -0.22, "RPBE": 1.1, "ωB97M-V": -0.48}], "agreement": {"margin": 0.03, "all methods but RPBE": {"on_each_member's_sign": {"agree": 2, "disagree": 0}, "on_each_pair's_order": {"agree": 1, "disagree": 0}}, "all methods": {"on_each_member's_sign": {"agree": 1, "disagree": 1}, "on_each_pair's_order": {"agree": 1, "disagree": 0}}, "HSE06-D3(BJ) against r²SCAN+rVV10": {"on_each_member's_sign": {"agree": 2, "disagree": 0}, "on_each_pair's_order": {"agree": 1, "disagree": 0}, "mean_difference": 0.28, "mean_absolute_difference_as_percent_of_the_mean_size": 29.5, "mean_absolute_difference_in_changes_between_members_as_percent_of_their_mean_size": 0.0}, "rev-vdW-DF2 against r²SCAN+rVV10": {"on_each_member's_sign": {"agree": 2, "disagree": 0}, "on_each_pair's_order": {"agree": 1, "disagree": 0}, "mean_difference": 0.1, "mean_absolute_difference_as_percent_of_the_mean_size": 13.7, "mean_absolute_difference_in_changes_between_members_as_percent_of_their_mean_size": 26.0}, "ωB97M-V against r²SCAN+rVV10": {"on_each_member's_sign": {"agree": 2, "disagree": 0}, "on_each_pair's_order": {"agree": 1, "disagree": 0}, "mean_difference": -0.01, "mean_absolute_difference_as_percent_of_the_mean_size": 2.1, "mean_absolute_difference_in_changes_between_members_as_percent_of_their_mean_size": 4.0}, "RPBE against r²SCAN+rVV10": {"on_each_member's_sign": {"agree": 1, "disagree": 1}, "on_each_pair's_order": {"agree": 1, "disagree": 0}, "mean_difference": 1.11, "mean_absolute_difference_as_percent_of_the_mean_size": 117.4, "mean_absolute_difference_in_changes_between_members_as_percent_of_their_mean_size": 87.0}}}, {"quantity": "the energy for the atom to leave with its ligands, in eV", "methods_and_checks": ["A model of a step in thermal atomic layer etching. Materials and reagents are varied systematically, so this pair needn't be a known or workable etch. Each value is the energy of its equation's right side less the left, so a large positive one is a very unfavourable step. What isn't in square brackets is a gas. Each gas is the one written molecule, though some would condense or form dimers, as those of Al and Ga do strongly. Plane-wave PAW DFT, with no zero-point terms. Learned potentials proposed the structures, r²SCAN+rVV10 converged them, and any other method is a single point on those. RPBE has no dispersion term, so can put a state that dispersion binds, as it does a large adsorbed molecule, far too high. This sort of step hasn't been checked against measurements on surfaces. With two or more ligands on the atom, one search alone can miss a far lower form. "], "members": [{"member": "1", "note": "[Sn with 1 THF] → [vacancy] + SnF₄(THF).", "r²SCAN+rVV10": 4.81, "HSE06-D3(BJ)": 4.2, "rev-vdW-DF2": 3.78, "RPBE": 1.71, "ωB97M-V": 4.61}, {"member": "2", "note": "[Sn with 2 THF] → [vacancy] + SnF₄(THF)₂. By a learned potential, the surface with 2 THF on its Sn atom is metastable by about 0.6 eV.", "r²SCAN+rVV10": 4.2, "HSE06-D3(BJ)": 3.52, "rev-vdW-DF2": 3.15, "RPBE": 0.37, "ωB97M-V": 4.07}], "agreement": {"margin": 0.03, "all methods but RPBE": {"on_each_member's_sign": {"agree": 2, "disagree": 0}, "on_each_pair's_order": {"agree": 1, "disagree": 0}}, "all methods": {"on_each_member's_sign": {"agree": 2, "disagree": 0}, "on_each_pair's_order": {"agree": 1, "disagree": 0}}, "HSE06-D3(BJ) against r²SCAN+rVV10": {"on_each_member's_sign": {"agree": 2, "disagree": 0}, "on_each_pair's_order": {"agree": 1, "disagree": 0}, "mean_difference": -0.645, "mean_absolute_difference_as_percent_of_the_mean_size": 14.3, "mean_absolute_difference_in_changes_between_members_as_percent_of_their_mean_size": 11.5}, "rev-vdW-DF2 against r²SCAN+rVV10": {"on_each_member's_sign": {"agree": 2, "disagree": 0}, "on_each_pair's_order": {"agree": 1, "disagree": 0}, "mean_difference": -1.04, "mean_absolute_difference_as_percent_of_the_mean_size": 23.1, "mean_absolute_difference_in_changes_between_members_as_percent_of_their_mean_size": 3.3}, "ωB97M-V against r²SCAN+rVV10": {"on_each_member's_sign": {"agree": 2, "disagree": 0}, "on_each_pair's_order": {"agree": 1, "disagree": 0}, "mean_difference": -0.165, "mean_absolute_difference_as_percent_of_the_mean_size": 3.7, "mean_absolute_difference_in_changes_between_members_as_percent_of_their_mean_size": 11.5}, "RPBE against r²SCAN+rVV10": {"on_each_member's_sign": {"agree": 2, "disagree": 0}, "on_each_pair's_order": {"agree": 1, "disagree": 0}, "mean_difference": -3.46, "mean_absolute_difference_as_percent_of_the_mean_size": 76.9, "mean_absolute_difference_in_changes_between_members_as_percent_of_their_mean_size": 119.7}}}, {"quantity": "the energy of the whole removal from this site, in eV", "methods_and_checks": ["A model of a step in thermal atomic layer etching. Materials and reagents are varied systematically, so this pair needn't be a known or workable etch. Each value is the energy of its equation's right side less the left, so a large positive one is a very unfavourable step. What isn't in square brackets is a gas. Each gas is the one written molecule, though some would condense or form dimers, as those of Al and Ga do strongly. Plane-wave PAW DFT, with no zero-point terms. Learned potentials proposed the structures, r²SCAN+rVV10 converged them, and any other method is a single point on those. RPBE has no dispersion term, so can put a state that dispersion binds, as it does a large adsorbed molecule, far too high. This sort of step hasn't been checked against measurements on surfaces. With two or more ligands on the atom, one search alone can miss a far lower form. "], "members": [{"member": "1", "note": "[surface] + THF → [vacancy] + SnF₄(THF).", "r²SCAN+rVV10": 3.36, "HSE06-D3(BJ)": 3.04, "rev-vdW-DF2": 2.3, "RPBE": 0.94, "ωB97M-V": 3.17}, {"member": "2", "note": "[surface] + 2 THF → [vacancy] + SnF₄(THF)₂.", "r²SCAN+rVV10": 2.3, "HSE06-D3(BJ)": 2.19, "rev-vdW-DF2": 1.44, "RPBE": 0.7, "ωB97M-V": 2.15}], "agreement": {"margin": 0.03, "all methods but RPBE": {"on_each_member's_sign": {"agree": 2, "disagree": 0}, "on_each_pair's_order": {"agree": 1, "disagree": 0}}, "all methods": {"on_each_member's_sign": {"agree": 2, "disagree": 0}, "on_each_pair's_order": {"agree": 1, "disagree": 0}}, "HSE06-D3(BJ) against r²SCAN+rVV10": {"on_each_member's_sign": {"agree": 2, "disagree": 0}, "on_each_pair's_order": {"agree": 1, "disagree": 0}, "mean_difference": -0.215, "mean_absolute_difference_as_percent_of_the_mean_size": 7.6, "mean_absolute_difference_in_changes_between_members_as_percent_of_their_mean_size": 19.8}, "rev-vdW-DF2 against r²SCAN+rVV10": {"on_each_member's_sign": {"agree": 2, "disagree": 0}, "on_each_pair's_order": {"agree": 1, "disagree": 0}, "mean_difference": -0.96, "mean_absolute_difference_as_percent_of_the_mean_size": 33.9, "mean_absolute_difference_in_changes_between_members_as_percent_of_their_mean_size": 18.9}, "ωB97M-V against r²SCAN+rVV10": {"on_each_member's_sign": {"agree": 2, "disagree": 0}, "on_each_pair's_order": {"agree": 1, "disagree": 0}, "mean_difference": -0.17, "mean_absolute_difference_as_percent_of_the_mean_size": 6.0, "mean_absolute_difference_in_changes_between_members_as_percent_of_their_mean_size": 3.8}, "RPBE against r²SCAN+rVV10": {"on_each_member's_sign": {"agree": 2, "disagree": 0}, "on_each_pair's_order": {"agree": 1, "disagree": 0}, "mean_difference": -2.01, "mean_absolute_difference_as_percent_of_the_mean_size": 71.0, "mean_absolute_difference_in_changes_between_members_as_percent_of_their_mean_size": 77.4}}}, {"quantity": "the energy of the whole removal from the bulk crystal, in eV", "methods_and_checks": ["A model of a step in thermal atomic layer etching. Materials and reagents are varied systematically, so this pair needn't be a known or workable etch. Each value is the energy of its equation's right side less the left, so a large positive one is a very unfavourable step. What isn't in square brackets is a gas. Each gas is the one written molecule, though some would condense or form dimers, as those of Al and Ga do strongly. Plane-wave PAW DFT, with no zero-point terms. Learned potentials proposed the structures, r²SCAN+rVV10 converged them, and any other method is a single point on those. RPBE has no dispersion term, so can put a state that dispersion binds, as it does a large adsorbed molecule, far too high. This sort of step hasn't been checked against measurements on surfaces. With two or more ligands on the atom, one search alone can miss a far lower form. "], "members": [{"member": "1", "note": "[Sn's share of the crystal] + THF → SnF₄(THF).", "r²SCAN+rVV10": 0.93, "HSE06-D3(BJ)": 0.74, "rev-vdW-DF2": 0.49, "RPBE": -0.24, "ωB97M-V": 0.84}, {"member": "2", "note": "[Sn's share of the crystal] + 2 THF → SnF₄(THF)₂.", "r²SCAN+rVV10": -0.14, "HSE06-D3(BJ)": -0.11, "rev-vdW-DF2": -0.37, "RPBE": -0.48, "ωB97M-V": -0.18}], "agreement": {"margin": 0.03, "all methods but RPBE": {"on_each_member's_sign": {"agree": 2, "disagree": 0}, "on_each_pair's_order": {"agree": 1, "disagree": 0}}, "all methods": {"on_each_member's_sign": {"agree": 1, "disagree": 1}, "on_each_pair's_order": {"agree": 1, "disagree": 0}}, "HSE06-D3(BJ) against r²SCAN+rVV10": {"on_each_member's_sign": {"agree": 2, "disagree": 0}, "on_each_pair's_order": {"agree": 1, "disagree": 0}, "mean_difference": -0.08, "mean_absolute_difference_as_percent_of_the_mean_size": 20.6, "mean_absolute_difference_in_changes_between_members_as_percent_of_their_mean_size": 20.6}, "rev-vdW-DF2 against r²SCAN+rVV10": {"on_each_member's_sign": {"agree": 2, "disagree": 0}, "on_each_pair's_order": {"agree": 1, "disagree": 0}, "mean_difference": -0.335, "mean_absolute_difference_as_percent_of_the_mean_size": 62.6, "mean_absolute_difference_in_changes_between_members_as_percent_of_their_mean_size": 19.6}, "ωB97M-V against r²SCAN+rVV10": {"on_each_member's_sign": {"agree": 2, "disagree": 0}, "on_each_pair's_order": {"agree": 1, "disagree": 0}, "mean_difference": -0.065, "mean_absolute_difference_as_percent_of_the_mean_size": 12.1, "mean_absolute_difference_in_changes_between_members_as_percent_of_their_mean_size": 4.7}, "RPBE against r²SCAN+rVV10": {"on_each_member's_sign": {"agree": 1, "disagree": 1}, "on_each_pair's_order": {"agree": 1, "disagree": 0}, "mean_difference": -0.755, "mean_absolute_difference_as_percent_of_the_mean_size": 141.1, "mean_absolute_difference_in_changes_between_members_as_percent_of_their_mean_size": 77.6}}}]}